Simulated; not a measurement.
{"material": "Pm-3m RbCaF₃(100) on P-4m2 CdZnTe₂(001) [zincblende (100)]", "family": "junctions of semiconductors and insulators", "design": {"substrate": "CdZnTe2", "film": "RbCaF3", "fit": 1}, "method": "One abrupt interface between two stoichiometric slabs in vacuum, at 0 K, with the film strained to the substrate. Indices are on the axes of each space group's standard setting. Each crystal was relaxed beforehand in r²SCAN+rVV10 in VASP. The learned potential PET-MAD ranked its faces and endings, and with D3 chose the arrangement, and but for magnetic metals and some other magnets set the film's thinning and inner displacements and each slab's far face, which DFT holds as they are. r²SCAN+rVV10 in our DFT code (PAW, 480 eV, dipole correction) relaxed up to 6 Å on each side of the interface, and the same atoms of each slab alone, for up to three pairs of endings. The values are those of the pair with the highest work of separation less the cost of its two cuts, which is the potential's less what the bare slabs gain in DFT. Band edges are those of the unstrained bulk crystals in HSE06, plus any spin–orbit shift from r²SCAN in VASP, lined up by the atoms' potentials in each slab's middle, and followed to the interface along any field there.", "check_against_measurements": {"summary": "The valence offsets were compared with published measurements on 103 pairs, whatever face was measured, and the conduction offsets on 40, many of them derived from measured gaps. They were 0.91 and 0.93 eV off (root mean square). Half of the valence offsets were within 0.38 eV, but 19 missed by over 1 eV, and the worst by 3.9 eV. Sorted afterwards, those with a face that is said to be made neutral by a partly filled plane, or with a warning of a field, did no better than predicting no change, and those with a gap of over 6 eV were about 1.2 eV off. The work and the dipole are unchecked. About a fifth of the library was added after this comparison: most of its magnets, ordered alloys and semimetals, every crystal of over 24 atoms, and those with Pr, Nd or a noble gas.", "properties": {"valence offset": {"bar": "missed, with a mean error in a change of 0.92 eV, against a bar of 0.35 and 1.76 for predicting no change", "least_change_taken_as_resolved": "0.95 eV"}, "conduction offset": {"bar": "missed, with a mean error in a change of 0.70 eV, against a bar of 0.35 and 1.42 for predicting no change", "least_change_taken_as_resolved": "0.95 eV"}}}, "warnings": ["Under this face, CdZnTe₂'s ordered cell has planes with unlike shares of Cd and Zn, where a random alloy's are alike. So its bare levels and the values belong to this ordering and ending, and needn't be the alloy's.", "CdZnTe₂ is a small ordered cell, which stands for a crystal whose mixed atoms are usually disordered. Its gap and band edges may differ from a random one's by a few tenths of an eV.", "Nothing tests how far the two crystals would react in time, or whether this interface could be grown. Other faces, endings or oxygen contents can give very different values."], "caution": "Some of these results are doubtful; see the notes after them.", "substrate": {"formula": "CdZnTe2", "space_group": "P-4m2", "lattice_lengths_A": [4.431, 4.431, 6.381], "face": "(001)", "cells_in_the_ending": 2, "outer_planes_before_relaxing": "Zn, Te₂ at 1.5 Å", "on_the_relaxed_bare_face": "each element's outermost atom lies at a depth of 0.0 Å for Te, 0.0 Å for Zn and 1.8 Å for Cd", "hse06_gap_eV": 1.53, "r2scan_rvv10_gap_without_spin_orbit_coupling_eV": 1.36, "spin_orbit_coupling_included": true, "bare_ionisation_energy_eV": 5.2, "bare_electron_affinity_eV": 3.67}, "film": {"formula": "RbCaF3", "space_group": "Pm-3m", "lattice_lengths_A": [4.438, 4.438, 4.438], "face": "(100)", "cells_in_the_ending": 1, "outer_planes_before_relaxing": "CaF₂, RbF at 2.2 Å", "on_the_relaxed_bare_face": "each element's outermost atom lies at a depth of 0.0 Å for Ca, 0.0 Å for F and 2.1 Å for Rb", "note": "The lattice lengths are the unstrained crystal's, and the bare levels the strained film's.", "hse06_gap_eV": 8.72, "r2scan_rvv10_gap_without_spin_orbit_coupling_eV": 7.38, "spin_orbit_coupling_included": true, "bare_ionisation_energy_eV": 8.13, "bare_electron_affinity_eV": -0.59}, "fit": "2 cells of RbCaF₃(100) on 2 of CdZnTe₂(001), with [01-1] along [110], in 39.3 Å² and 82 atoms; the film is strained by −0.2% and −0.2% in the plane and +0.3% along its normal", "values": {"valence_offset_eV": -4.42, "conduction_offset_eV": 2.77, "work_of_separation_J_per_m2": 0.51, "shortest_distance_across_A": 2.01, "interface_dipole_eV": -1.49, "alignment": "straddling (type I), with the lower conduction edge in CdZnTe₂ and the higher valence edge in CdZnTe₂"}, "standard_errors": {}, "definitions": {"valence_offset_eV": "The film's valence edge less the substrate's.", "conduction_offset_eV": "The film's conduction edge less the substrate's.", "work_of_separation_J_per_m2": "The energy to part the interface into two relaxed slabs, with the film still strained.", "shortest_distance_across_A": "The shortest distance between an atom of the substrate and one of the film.", "interface_dipole_eV": "How far joining raises the film's levels against the substrate's, from where a common vacuum level puts them."}, "search": ["the learned potential PET-MAD, with D3's dispersion, relaxed 32 placings of 2 pairs of endings, and has a work of separation of 0.58 J/m² for this one", "CdZnTe₂(001) is made neutral by a partly filled outer plane, and ends, before relaxing and in 2 cells of its face, in Zn, Te₂ at 1.5 Å", "RbCaF₃ ends, before relaxing and in one cell of its face, in CaF₂, RbF at 2.2 Å", "CdZnTe₂'s indices are on its ordered cell's axes, and its (001) is the (100) face of its parent zincblende"], "other_endings": ["in the same DFT with RbCaF₃ ending in RbF, CaF₂ at 2.2 Å, which ranks 0.06 J/m² behind: valence offset −5.00 eV, conduction offset +2.19 eV, dipole −1.82 eV and work of separation 0.44 J/m², with a bare ionisation energy of 8.37 eV for RbCaF₃ and F–Zn nearest across (its joined cell's furthest atom, of Zn, moved 0.75 Å; less sure, for a rearranged bare slab)"], "bonding": "shortest distance across 2.01 Å (F–Zn, the film's atom first); contacts within 1.17 times their covalent radii and 0.7 Å of both atoms' shortest: F–Zn 2.5 per nm² at 2.01 Å, Ca–Te 5.1 per nm² at 3.27 Å", "structure": {"cell_A": [[4.431, 4.431, 0.0], [-4.431, 4.431, 0.0], [0.0, 0.0, 60.48]], "symbols": "Zn Te Te Cd Cd Te Te Zn Zn Te Te Cd Cd Te Te Zn Zn Te Te Cd Cd Te Te Zn Zn Te Te Cd Cd Te Te Zn Rb F Ca F F Rb F Ca F F Rb F Ca F F Rb F Ca F F Rb F Ca F F Rb F Ca F F Rb F Ca F F Rb F Ca F F Rb F Ca F F Rb F Ca F F", "substrate_atoms": 32, "positions_from_the_learned_potential_A": [[2.22, 2.22, 7.32], [2.22, 4.67, 7.32], [-2.21, 4.21, 7.32], [-4.42, 4.43, 9.1], [0.01, 4.43, 9.1], [-0.01, 6.64, 10.85], [0.01, 2.21, 10.85], [2.22, 2.22, 12.3], [2.22, 6.65, 12.3], [2.22, 4.43, 13.76], [-2.22, 4.43, 13.76], [0.0, 0.0, 15.49], [0.0, 4.43, 15.49], [0.0, 6.65, 17.21], [0.0, 2.22, 17.21], [2.22, 2.22, 18.68], [2.22, 6.65, 18.68], [2.22, 4.43, 20.14], [-2.22, 4.43, 20.14], [0.0, 0.0, 21.87], [0.0, 4.43, 21.87], [0.0, 6.65, 23.59], [0.0, 2.22, 23.59], [2.22, 2.22, 25.06], [2.22, 6.65, 25.06], [2.22, 4.43, 26.51], [-2.21, 4.42, 26.5], [0.01, 8.85, 28.24], [0.0, 4.42, 28.24], [-0.22, 6.63, 29.97], [0.22, 2.2, 29.97], [2.22, 6.62, 30.63], [-2.2, 4.41, 52.95], [0.01, 2.2, 53.16], [0.01, 2.2, 50.96], [0.01, 4.41, 50.92], [2.23, 6.62, 50.93], [-2.21, 4.41, 48.69], [0.02, 2.2, 48.72], [0.01, 2.2, 46.51], [0.01, 4.41, 46.51], [2.23, 6.63, 46.51], [-2.2, 4.41, 44.28], [0.01, 2.2, 44.28], [0.01, 2.2, 42.06], [0.01, 4.41, 42.06], [2.23, 6.63, 42.06], [-2.2, 4.41, 39.83], [0.01, 2.2, 39.83], [0.01, 2.2, 37.61], [0.01, 4.41, 37.61], [2.23, 6.63, 37.61], [-2.2, 4.4, 35.45], [-0.27, 2.2, 35.38], [0.08, 2.19, 33.22], [0.0, 4.41, 33.37], [2.22, 6.61, 32.63], [2.23, 4.41, 52.95], [0.01, 6.63, 53.16], [0.01, 6.63, 50.96], [0.01, 8.84, 50.92], [-2.2, 6.62, 50.93], [2.22, 4.41, 48.69], [0.02, 6.63, 48.72], [0.01, 6.63, 46.51], [0.01, 8.84, 46.51], [-2.2, 6.63, 46.51], [2.23, 4.41, 44.28], [0.01, 6.63, 44.28], [0.01, 6.63, 42.06], [0.01, 8.84, 42.06], [-2.2, 6.63, 42.06], [2.23, 4.41, 39.83], [0.01, 6.63, 39.83], [0.01, 6.63, 37.61], [0.01, 8.84, 37.61], [-2.2, 6.63, 37.61], [2.23, 4.43, 35.45], [0.28, 6.62, 35.38], [-0.06, 6.62, 33.22], [0.02, 8.84, 33.37], [-2.21, 6.63, 33.62]], "relaxed_positions_A": [[2.22, 2.22, 7.32], [2.22, 4.67, 7.32], [-2.21, 4.21, 7.32], [-4.42, 4.43, 9.1], [0.01, 4.43, 9.1], [-0.01, 6.64, 10.85], [0.01, 2.21, 10.85], [2.22, 2.22, 12.3], [2.22, 6.65, 12.3], [2.22, 4.43, 13.76], [-2.22, 4.43, 13.76], [0.0, 0.0, 15.49], [0.0, 4.43, 15.49], [0.0, 6.65, 17.21], [0.0, 2.22, 17.21], [2.22, 2.22, 18.68], [2.22, 6.65, 18.68], [2.22, 4.43, 20.14], [-2.22, 4.43, 20.14], [0.0, 0.0, 21.87], [0.0, 4.43, 21.87], [0.0, 6.65, 23.59], [0.0, 2.22, 23.59], [2.22, 2.22, 25.06], [2.22, 6.65, 25.06], [2.22, 4.44, 26.51], [-2.21, 4.42, 26.51], [0.0, 8.85, 28.23], [0.0, 4.42, 28.23], [-0.2, 6.64, 29.96], [0.21, 2.21, 29.96], [2.22, 6.63, 30.64], [-2.21, 4.41, 52.94], [0.01, 2.2, 53.16], [0.01, 2.19, 50.95], [0.01, 4.41, 50.91], [2.22, 6.62, 50.92], [-2.21, 4.41, 48.69], [0.01, 2.2, 48.72], [0.01, 2.2, 46.5], [0.01, 4.41, 46.5], [2.23, 6.63, 46.5], [-2.21, 4.41, 44.28], [0.01, 2.2, 44.28], [0.01, 2.2, 42.05], [0.01, 4.41, 42.05], [2.23, 6.63, 42.05], [-2.21, 4.41, 39.83], [0.01, 2.2, 39.83], [0.01, 2.2, 37.6], [0.01, 4.41, 37.6], [2.23, 6.63, 37.6], [-2.2, 4.39, 35.44], [-0.26, 2.2, 35.39], [0.08, 2.19, 33.23], [0.0, 4.41, 33.41], [2.22, 6.62, 32.66], [2.22, 4.41, 52.94], [0.01, 6.63, 53.16], [0.01, 6.63, 50.95], [0.01, 8.84, 50.91], [-2.21, 6.62, 50.92], [2.22, 4.41, 48.69], [0.01, 6.63, 48.72], [0.01, 6.63, 46.5], [0.01, 8.84, 46.5], [-2.21, 6.63, 46.5], [2.23, 4.41, 44.28], [0.01, 6.63, 44.28], [0.01, 6.63, 42.05], [0.01, 8.84, 42.05], [-2.21, 6.63, 42.05], [2.23, 4.41, 39.83], [0.01, 6.63, 39.83], [0.01, 6.63, 37.6], [0.01, 8.84, 37.6], [-2.21, 6.63, 37.6], [2.23, 4.44, 35.44], [0.28, 6.62, 35.39], [-0.06, 6.63, 33.23], [0.01, 8.84, 33.41], [-2.21, 6.63, 33.66]], "largest_force_eV_per_A": 0.059}, "notes_on_the_results": {"warnings": ["CdZnTe₂'s bare levels, and so the dipole, are those of its partly filled plane, and may be far from a real surface's. So may the line-up, where the crystals hardly bond.", "Alone, the slab of CdZnTe₂ has rearranged, moving an atom of Zn by 1.4 Å. Its bare levels are that slab's, and the work is measured against it."]}, "run_times": ["structure search with the learned potential PET-MAD and D3 (82 atoms): 223 s on 16 vCPUs (AMD EPYC).", "r²SCAN+rVV10 potentials and edges of a bulk crystal in our DFT code, 2 runs (4 to 5 atoms): 3 to 5 s each on 16 vCPUs (AMD EPYC).", "HSE06 band edges of a bulk crystal in our DFT code, 2 runs (4 to 5 atoms): 7 to 8 s each on 16 vCPUs (AMD EPYC, Intel Xeon).", "r²SCAN+rVV10 relaxation of a slab in our DFT code, 5 runs (32 to 82 atoms): 44 to 411 s each on 16 vCPUs (AMD EPYC, Intel Xeon).", "r²SCAN+rVV10 single point of a slab in our DFT code, 5 runs (32 to 82 atoms): 20 to 141 s each on 16 vCPUs (AMD EPYC, Intel Xeon)."]}